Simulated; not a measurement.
{"material": "Fm-3m Pd(110) on Fm-3m Mg₂Si(111)", "family": "metals on semiconductors and insulators", "design": {"substrate": "Mg2Si", "film": "Pd", "fit": 1}, "method": "One abrupt interface between two stoichiometric slabs in vacuum, at 0 K, with the film strained to the substrate. Indices are on the axes of each space group's standard setting. Each crystal was relaxed beforehand in r²SCAN+rVV10 in VASP. The learned potential PET-MAD ranked its faces and endings, and with D3 chose the arrangement, and but for magnetic metals and some other magnets set the film's thinning and inner displacements and each slab's far face, which DFT holds as they are. r²SCAN+rVV10 in our DFT code (PAW, 480 eV, dipole correction) relaxed up to 6 Å on each side of the interface, and the same atoms of each slab alone, for up to three pairs of endings. The values are those of the pair with the highest work of separation less the cost of its two cuts, which is the potential's less what the bare slabs gain in DFT. Band edges are those of the unstrained bulk crystals in HSE06, plus any spin–orbit shift from r²SCAN in VASP, lined up by the atoms' potentials in each slab's middle, and followed to the interface along any field there.", "check_against_measurements": {"summary": "The barriers were compared with published measurements on 249 pairs, whatever face was measured and with a pair's two barriers related by its measured gap, and were 0.45 eV off for electrons and 0.53 for holes (root mean square), with the largest misses on wide gaps. Their differences between two substrates under one metal beat predicting none, though for electrons only narrowly without the gaps of over 5 eV, but those between two metals on one substrate didn't: they were 0.44 eV off against 0.38, though 70% of those measured at 0.2 eV or more had the right sign. The works were compared with those of 62 pairs, mostly from liquid drops on ceramics or glass and then raised by 28% (the median by which the solid metals' calculated surface energies exceed their liquids' measured surface tensions), and were 0.76 J/m² too high on average, most of all on nitrides, SiC and diamond, and their differences were worse than predicting none (1.04 against 0.54 J/m²). The dipole is unchecked. Where two metals' barriers were calculated to differ by 0.65 eV or more, the measured difference was typically a third of that, so a ranking of metals is the calculation's, and may not hold in real contacts. The 25 electron barriers that were calculated at 0.6 eV or less, with 1.5 eV or more for holes, were 0.5 eV too low on average. About a fifth of the library was added after this comparison: most of its magnets, ordered alloys and semimetals, every crystal of over 24 atoms, and those with Pr, Nd or a noble gas. Eleven electron barriers with those metals, seven of them Cr's, were then 0.77 eV off, or 0.43 without Cr on BN, which was 2.2 eV too low. Three more were stopped unfinished.", "properties": {"electron barrier": {"bar": "missed, with an error in a change of substrate of 0.63 eV, against a bar of 0.40 and 1.31 for predicting no change", "least_change_taken_as_resolved": "0.65 eV"}, "hole barrier": {"bar": "missed, with an error in a change of substrate of 0.80 eV, against a bar of 0.40 and 1.71 for predicting no change", "least_change_taken_as_resolved": "0.8 eV"}}, "failed": {"a barrier's change between two metals on one substrate": "an error of 0.44 eV, against a bar of 0.40 and 0.38 for predicting no change", "work of separation": "an error in a change of 1.04 J/m², against a bar of 0.45 and 0.54 for predicting no change"}}, "known_limit": "Against measurements of liquid metals on crystals with a gap, this method's works of separation did worse than predicting no change. They are those of ideal, clean faces, and can be many times the measured ones, above all on diamond, SiC and nitrides. Our DFT code often warns that a k-mesh, which is shifted off Γ, lacks the crystal's symmetry. For 107 bulk crystals with that warning, the HSE06 gaps were within 0.1 eV of VASP's. Its effect on the slabs is untested.", "warnings": ["Nothing tests how far the two crystals would react in time, or whether this interface could be grown. Other faces, endings or oxygen contents can give very different values."], "substrate": {"formula": "Mg2Si", "space_group": "Fm-3m", "lattice_lengths_A": [6.322, 6.322, 6.322], "face": "(111)", "cells_in_the_ending": 1, "outer_planes_before_relaxing": "Mg, Si at 0.9 Å, Mg at 1.8 Å", "on_the_relaxed_bare_face": "each element's outermost atom lies at a depth of 0.0 Å for Mg and 0.7 Å for Si", "hse06_gap_eV": 0.54, "r2scan_rvv10_gap_without_spin_orbit_coupling_eV": 0.4, "spin_orbit_coupling_included": false, "bare_ionisation_energy_eV": 3.44, "bare_electron_affinity_eV": 2.9}, "film": {"formula": "Pd", "space_group": "Fm-3m", "lattice_lengths_A": [3.897, 3.897, 3.897], "face": "(110)", "cells_in_the_ending": 1, "outer_planes_before_relaxing": "Pd, Pd at 1.4 Å, Pd at 2.8 Å", "note": "The lattice lengths are the unstrained crystal's, and the bare levels the strained film's.", "bare_work_function_eV": 4.84}, "fit": "8 cells of Pd(110) on 5 of Mg₂Si(111), with [001] along [1-21], in 86.5 Å² and 177 atoms; the film is strained by +1.4% and −0.7% in the plane and +0.1% along its normal", "values": {"electron_barrier_eV": 0.26, "hole_barrier_eV": 0.28, "work_of_separation_J_per_m2": 3.47, "shortest_distance_across_A": 2.33, "interface_dipole_eV": 1.68}, "standard_errors": {}, "definitions": {"electron_barrier_eV": "The substrate's conduction edge less the Fermi level.", "hole_barrier_eV": "The Fermi level less the substrate's valence edge.", "work_of_separation_J_per_m2": "The energy to part the interface into two relaxed slabs, with the film still strained.", "shortest_distance_across_A": "The shortest distance between an atom of the substrate and one of the film.", "interface_dipole_eV": "How far joining raises the film's levels against the substrate's, from where a common vacuum level puts them."}, "search": ["the learned potential PET-MAD, with D3's dispersion, relaxed 32 placings, and has a work of separation of 3.77 J/m² for this one", "Mg₂Si ends, before relaxing and in one cell of its face, in Mg, Si at 0.9 Å, Mg at 1.8 Å"], "other_endings": [], "bonding": "shortest distance across 2.33 Å (Pd–Si, the film's atom first); contacts within 1.17 times their covalent radii and 0.7 Å of both atoms' shortest: Pd–Si 9.2 per nm² at 2.33–2.58 Å, Pd–Mg 33.5 per nm² at 2.47–3.04 Å", "structure": {"cell_A": [[0.0, 7.743, 0.0], [-11.175, -3.871, 0.0], [0.0, 0.0, 50.4]], "symbols": "Mg Si Mg Mg Si Mg Mg Si Mg Mg Si Mg Mg Si Mg Mg Si Mg Mg Si Mg Mg Si Mg Mg Si Mg Mg Si Mg Mg Si Mg Mg Si Mg Mg Si Mg Mg Si Mg Mg Si Mg Mg Si Mg Mg Si Mg Mg Si Mg Mg Si Mg Mg Si Mg Mg Si Mg Mg Si Mg Mg Si Mg Mg Si Mg Mg Si Mg Mg Si Mg Mg Si Mg Mg Si Mg Mg Si Mg Mg Si Mg Mg Si Mg Mg Si Mg Mg Si Mg Mg Si Mg Mg Si Mg Pd Pd Pd Pd Pd Pd Pd Pd Pd Pd Pd Pd Pd Pd Pd Pd Pd Pd Pd Pd Pd Pd Pd Pd Pd Pd Pd Pd Pd Pd Pd Pd Pd Pd Pd Pd Pd Pd Pd Pd Pd Pd Pd Pd Pd Pd Pd Pd Pd Pd Pd Pd Pd Pd Pd Pd Pd Pd Pd Pd Pd Pd Pd Pd Pd Pd Pd Pd Pd Pd Pd Pd", "substrate_atoms": 105, "positions_from_the_learned_potential_A": [[-8.94, 2.58, 7.45], [-8.94, 0.0, 8.13], [-6.7, 1.29, 9.12], [-8.94, 0.0, 10.9], [-6.7, 1.29, 11.83], [-8.94, 2.58, 12.73], [-6.71, 1.29, 14.55], [-8.94, 2.58, 15.46], [-8.94, 0.0, 16.38], [-8.94, 2.58, 18.2], [-8.94, 0.0, 19.11], [-6.71, 1.29, 20.03], [-8.94, 0.0, 21.85], [-6.71, 1.29, 22.76], [-8.94, 2.58, 23.68], [-6.71, 1.29, 25.5], [-8.96, 2.59, 26.35], [-8.96, -0.0, 27.21], [-8.92, 2.61, 29.02], [-8.9, 0.04, 29.82], [-6.91, 1.44, 30.97], [-4.47, 2.58, 7.45], [-4.47, 0.0, 8.13], [-2.23, 1.29, 9.12], [-4.47, 0.0, 10.9], [-2.23, 1.29, 11.83], [-4.47, 2.58, 12.73], [-2.24, 1.29, 14.55], [-4.47, 2.58, 15.46], [-4.47, 0.0, 16.38], [-4.47, 2.58, 18.2], [-4.47, 0.0, 19.11], [-2.24, 1.29, 20.03], [-4.47, 0.0, 21.85], [-2.24, 1.29, 22.76], [-4.47, 2.58, 23.68], [-2.24, 1.29, 25.5], [-4.45, 2.58, 26.41], [-4.45, -0.0, 27.36], [-4.5, 2.6, 29.2], [-4.64, 0.07, 30.09], [-2.23, 1.33, 30.83], [-6.71, -1.29, 7.45], [-6.71, 3.87, 8.13], [-4.47, 5.16, 9.12], [-6.7, 3.87, 10.9], [-4.47, 5.16, 11.83], [-6.71, -1.29, 12.73], [-4.47, 5.16, 14.55], [-6.71, -1.29, 15.46], [-6.71, 3.87, 16.38], [-6.71, -1.29, 18.2], [-6.71, 3.87, 19.11], [-4.47, 5.16, 20.03], [-6.71, 3.87, 21.85], [-4.47, 5.16, 22.76], [-6.71, -1.29, 23.68], [-4.47, 5.16, 25.5], [-6.69, -1.28, 26.35], [-6.69, 3.87, 27.21], [-6.73, -1.26, 29.02], [-6.75, 3.91, 29.82], [-4.61, 5.21, 30.81], [-11.18, -1.29, 7.45], [-11.18, -3.87, 8.13], [-8.94, -2.58, 9.12], [-11.17, -3.87, 10.9], [-8.94, -2.58, 11.83], [-0.0, 2.58, 12.73], [-8.94, -2.58, 14.55], [0.0, 2.58, 15.46], [0.0, 0.0, 16.38], [0.0, 2.58, 18.2], [0.0, 0.0, 19.11], [-8.94, -2.58, 20.03], [0.0, 0.0, 21.85], [-8.94, -2.58, 22.76], [0.0, 2.58, 23.68], [-8.94, -2.58, 25.5], [-0.02, 2.57, 26.41], [-0.03, -0.01, 27.37], [-11.14, -1.27, 29.2], [-11.01, -3.8, 30.09], [-8.74, -2.43, 30.97], [-2.23, 6.45, 7.45], [-2.23, 3.87, 8.13], [-11.17, 1.29, 9.12], [-2.23, 3.87, 10.9], [-11.17, 1.29, 11.83], [-2.24, 6.45, 12.73], [-0.0, 5.16, 14.55], [-2.24, 6.45, 15.46], [-2.24, 3.87, 16.38], [-2.24, 6.45, 18.2], [-2.24, 3.87, 19.11], [-0.0, 5.16, 20.03], [-2.24, 3.87, 21.85], [0.0, 5.16, 22.76], [-2.24, 6.45, 23.68], [0.0, 5.16, 25.5], [-2.24, 6.45, 26.45], [-2.23, 3.88, 27.4], [-2.24, 6.5, 29.35], [-2.24, 3.93, 30.15], [-11.04, 1.34, 30.79], [-3.64, 3.35, 42.95], [-5.04, 5.29, 41.69], [-3.64, 3.35, 40.28], [-5.04, 5.29, 38.91], [-3.64, 3.35, 37.56], [-5.04, 5.29, 36.21], [-3.66, 3.32, 34.8], [-4.98, 5.3, 33.52], [-3.65, 3.22, 31.99], [-3.64, -0.52, 42.95], [-5.04, 1.42, 41.69], [-3.64, -0.52, 40.28], [-5.04, 1.42, 38.91], [-3.64, -0.52, 37.56], [-5.05, 1.41, 36.16], [-3.63, -0.52, 34.82], [-5.09, 1.39, 33.34], [-3.6, -0.51, 32.08], [-6.43, 3.35, 42.95], [-7.83, -2.46, 41.69], [-6.43, 3.35, 40.28], [-7.83, -2.46, 38.91], [-6.44, 3.35, 37.56], [-7.84, -2.45, 36.2], [-6.43, 3.37, 34.81], [-7.87, -2.39, 33.49], [-6.46, 3.63, 32.09], [-6.43, -0.52, 42.95], [-7.83, 1.42, 41.69], [-6.43, -0.52, 40.28], [-7.83, 1.42, 38.91], [-6.44, -0.52, 37.56], [-7.84, 1.42, 36.2], [-6.43, -0.51, 34.79], [-7.79, 1.48, 33.49], [-6.4, -0.83, 31.81], [-9.23, 3.35, 42.95], [-10.62, -2.46, 41.69], [-9.23, 3.35, 40.28], [-10.63, -2.46, 38.91], [-9.23, 3.35, 37.56], [-10.62, -2.46, 36.16], [-9.23, 3.36, 34.79], [-10.58, -2.48, 33.34], [-9.25, 3.03, 31.8], [-9.23, -0.52, 42.95], [-10.62, 1.42, 41.69], [-9.23, -0.52, 40.28], [-10.63, 1.42, 38.91], [-9.23, -0.52, 37.56], [-10.63, 1.42, 36.21], [-9.24, -0.5, 34.81], [-10.68, 1.43, 33.51], [-9.2, -0.25, 32.09], [-0.84, 7.22, 42.95], [-2.24, 1.42, 41.69], [-0.84, 7.22, 40.28], [-2.25, 1.42, 38.91], [-0.85, 7.22, 37.56], [-2.25, 1.42, 36.21], [-0.86, 7.22, 34.82], [-2.24, 1.4, 33.51], [-0.88, 7.22, 32.08], [-0.84, 3.35, 42.95], [-2.24, 5.29, 41.69], [-0.84, 3.35, 40.28], [-2.25, 5.29, 38.91], [-0.85, 3.35, 37.56], [-2.25, 5.27, 36.16], [-0.84, 3.32, 34.8], [-2.25, 5.22, 33.38], [-0.84, 3.23, 32.0]], "relaxed_positions_A": [[-8.94, 2.58, 7.45], [-8.94, 0.0, 8.13], [-6.7, 1.29, 9.12], [-8.94, 0.0, 10.9], [-6.7, 1.29, 11.83], [-8.94, 2.58, 12.73], [-6.71, 1.29, 14.55], [-8.94, 2.58, 15.46], [-8.94, 0.0, 16.38], [-8.94, 2.58, 18.2], [-8.94, 0.0, 19.11], [-6.71, 1.29, 20.03], [-8.94, 0.0, 21.85], [-6.71, 1.29, 22.76], [-8.94, 2.58, 23.68], [-6.71, 1.29, 25.5], [-8.95, 2.59, 26.36], [-8.96, -0.01, 27.23], [-8.92, 2.6, 29.03], [-8.89, 0.03, 29.86], [-6.92, 1.46, 30.99], [-4.47, 2.58, 7.45], [-4.47, 0.0, 8.13], [-2.23, 1.29, 9.12], [-4.47, 0.0, 10.9], [-2.23, 1.29, 11.83], [-4.47, 2.58, 12.73], [-2.24, 1.29, 14.55], [-4.47, 2.58, 15.46], [-4.47, 0.0, 16.38], [-4.47, 2.58, 18.2], [-4.47, 0.0, 19.11], [-2.24, 1.29, 20.03], [-4.47, 0.0, 21.85], [-2.24, 1.29, 22.76], [-4.47, 2.58, 23.68], [-2.24, 1.29, 25.5], [-4.45, 2.57, 26.43], [-4.45, -0.01, 27.38], [-4.51, 2.59, 29.22], [-4.65, 0.07, 30.14], [-2.24, 1.33, 30.88], [-6.71, -1.29, 7.45], [-6.71, 3.87, 8.13], [-4.47, 5.16, 9.12], [-6.7, 3.87, 10.9], [-4.47, 5.16, 11.83], [-6.71, -1.29, 12.73], [-4.47, 5.16, 14.55], [-6.71, -1.29, 15.46], [-6.71, 3.87, 16.38], [-6.71, -1.29, 18.2], [-6.71, 3.87, 19.11], [-4.47, 5.16, 20.03], [-6.71, 3.87, 21.85], [-4.47, 5.16, 22.76], [-6.71, -1.29, 23.68], [-4.47, 5.16, 25.5], [-6.69, -1.28, 26.36], [-6.69, 3.86, 27.23], [-6.73, -1.28, 29.03], [-6.75, 3.9, 29.86], [-4.62, 5.21, 30.84], [-11.18, -1.29, 7.45], [-11.18, -3.87, 8.13], [-8.94, -2.58, 9.12], [-11.17, -3.87, 10.9], [-8.94, -2.58, 11.83], [0.0, 2.58, 12.73], [-8.94, -2.58, 14.55], [0.0, 2.58, 15.46], [0.0, 0.0, 16.38], [0.0, 2.58, 18.2], [0.0, 0.0, 19.11], [-8.94, -2.58, 20.03], [0.0, 0.0, 21.85], [-8.94, -2.58, 22.76], [0.0, 2.58, 23.68], [-8.94, -2.58, 25.5], [-0.02, 2.57, 26.43], [-0.03, -0.01, 27.38], [-11.14, -1.28, 29.23], [-11.01, -3.8, 30.15], [-8.72, -2.42, 30.98], [-2.23, 6.45, 7.45], [-2.23, 3.87, 8.13], [-11.17, 1.29, 9.12], [-2.23, 3.87, 10.9], [-11.17, 1.29, 11.83], [-2.24, 6.45, 12.73], [0.0, 5.16, 14.55], [-2.24, 6.45, 15.46], [-2.24, 3.87, 16.38], [-2.24, 6.45, 18.2], [-2.24, 3.87, 19.11], [0.0, 5.16, 20.03], [-2.24, 3.87, 21.85], [0.0, 5.16, 22.76], [-2.24, 6.45, 23.68], [0.0, 5.16, 25.5], [-2.23, 6.45, 26.48], [-2.23, 3.87, 27.42], [-2.24, 6.48, 29.36], [-2.24, 3.92, 30.21], [-11.03, 1.34, 30.84], [-3.64, 3.35, 43.02], [-5.03, 5.28, 41.76], [-3.64, 3.35, 40.35], [-5.04, 5.28, 38.98], [-3.64, 3.35, 37.63], [-5.04, 5.28, 36.26], [-3.66, 3.32, 34.86], [-4.98, 5.32, 33.57], [-3.64, 3.24, 32.06], [-3.64, -0.52, 43.02], [-5.03, 1.41, 41.76], [-3.64, -0.52, 40.35], [-5.04, 1.41, 38.98], [-3.64, -0.52, 37.63], [-5.05, 1.41, 36.22], [-3.63, -0.51, 34.88], [-5.09, 1.38, 33.39], [-3.59, -0.52, 32.14], [-6.43, 3.35, 43.02], [-7.83, -2.46, 41.76], [-6.43, 3.35, 40.35], [-7.83, -2.46, 38.98], [-6.44, 3.35, 37.63], [-7.83, -2.45, 36.25], [-6.42, 3.37, 34.87], [-7.87, -2.4, 33.53], [-6.44, 3.6, 32.16], [-6.43, -0.52, 43.02], [-7.83, 1.41, 41.76], [-6.43, -0.52, 40.35], [-7.83, 1.41, 38.98], [-6.44, -0.52, 37.63], [-7.83, 1.42, 36.25], [-6.43, -0.51, 34.84], [-7.79, 1.47, 33.53], [-6.4, -0.81, 31.81], [-9.22, 3.35, 43.02], [-10.62, -2.46, 41.76], [-9.22, 3.35, 40.35], [-10.63, -2.46, 38.98], [-9.23, 3.35, 37.63], [-10.61, -2.47, 36.21], [-9.22, 3.36, 34.84], [-10.57, -2.49, 33.39], [-9.26, 3.06, 31.83], [-9.22, -0.52, 43.02], [-10.62, 1.41, 41.76], [-9.22, -0.52, 40.35], [-10.63, 1.41, 38.98], [-9.23, -0.52, 37.63], [-10.63, 1.41, 36.27], [-9.24, -0.5, 34.87], [-10.68, 1.45, 33.57], [-9.23, -0.27, 32.16], [-0.84, 7.22, 43.02], [-2.24, 1.41, 41.76], [-0.84, 7.22, 40.35], [-2.24, 1.41, 38.98], [-0.85, 7.22, 37.63], [-2.25, 1.41, 36.28], [-0.86, 7.23, 34.89], [-2.24, 1.41, 33.57], [-0.9, 7.21, 32.14], [-0.84, 3.35, 43.02], [-2.24, 5.28, 41.76], [-0.84, 3.35, 40.35], [-2.24, 5.28, 38.98], [-0.85, 3.35, 37.63], [-2.24, 5.27, 36.23], [-0.83, 3.32, 34.86], [-2.24, 5.22, 33.46], [-0.84, 3.25, 32.06]], "largest_force_eV_per_A": 0.018}, "run_times": ["structure search with the learned potential PET-MAD and D3 (177 atoms): 252 s on 16 vCPUs (Intel Xeon).", "r²SCAN+rVV10 potentials and edges of a bulk crystal in our DFT code (3 atoms): 5 s on 16 vCPUs (AMD EPYC).", "HSE06 band edges of a bulk crystal in our DFT code (3 atoms): 7 s on 16 vCPUs (AMD EPYC).", "r²SCAN+rVV10 relaxation of a slab in our DFT code, 3 runs (72 to 177 atoms): 80 to 892 s each on 16 vCPUs (AMD EPYC, Intel Xeon).", "r²SCAN+rVV10 single point of a slab in our DFT code, 3 runs (72 to 177 atoms): 123 to 479 s each on 16 vCPUs (AMD EPYC)."]}